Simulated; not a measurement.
{"reaction": "Rh(CH2CHCH2)3 + Al(C2H5)3 → Rh(CH2CHCH2)2(C2H5) + Al(CH2CHCH2)(C2H5)2", "what": "Exchange of ligands in the gas: CH2CHCH2 on Rh changes places with C2H5 on the Al of Al(C2H5)3.", "abbreviations": {"CH2CHCH2": "allyl"}, "about": "One reaction of two uncharged molecules in the gas. The first is a precursor for atomic layer or chemical vapour deposition, a fragment of one or the product of its earlier exchanges, and the other a co-reactant, etchant, by-product or radical that it may meet. Such reactions run where doses overlap, and are only analogues of those on a surface. The reaction was listed by rule, so the same pair may react faster in another way, and its molecules may never have been made. Each is taken as a monomer, though some, such as BH3 and many of Al's, dimerise. Formulas show which atoms are joined, and no multiple bonds.", "method": {"program": "PySCF 2.15.1, in Gaussian basis sets with density fitting. Elements beyond Kr have scalar-relativistic core potentials, and lighter ones no relativity.", "search": "The learned potential OrbMol-v2 searched each molecule's shapes, conformers and spins. It sought the path from random guesses with the bonds half made, and by drawing the free molecules together, and followed each saddle down on both sides. Isomers of one complex are taken to interconvert freely.", "structures": "The lowest few forms of each molecule and the lowest path's saddles were relaxed in ωB97X-D3(BJ), in def2-TZVP with def2-SVP on C and H. So were that path's intermediates, and the reactants' complex and the deepest one where the potential binds them by over 34 kJ/mol, in one whole spin. That functional also gave the harmonic vibrations (by finite differences), the dipoles, the Mayer bond orders and the Hirshfeld charges, whose free atoms are spherical, spin-restricted Hartree–Fock ones.", "energies": "Single points on those structures in def2-TZVPD, with no counterpoise correction. ωB97M-V is the main method, and each molecule has the spin that is lowest in it. Open shells are unrestricted, and so is a singlet saddle, pair's complex or molecule with a partly filled d shell, where ωB97X-D3(BJ) finds that lower. Those states were tested for stability only in that functional, from which the others start. The d⁰ molecules of Cr, Ru and Os were tested too, unless a doubt says otherwise, but are taken as open shells only where all four functionals prefer that by 8 kJ/mol or more, since exact exchange favours it. Other singlet molecules are restricted and untested. r²SCAN has no exact exchange, and usually puts barriers too low. Spin–orbit coupling is left out, but for the levels of free O, OH and halogen atoms, which are from separate first-order PBE0 runs in our DFT code.", "thermal_terms": "Ideal gases at 1 bar, of rigid rotors with unscaled harmonic vibrations, each in one conformer. The entropy of modes under about 100 cm⁻¹ is damped by Grimme's formula. All the methods share these terms."}, "known_errors": ["Against measurements on small molecules, ωB97M-V missed three of our five marks. Its reaction enthalpies are off by 7 kJ/mol on average (8%) in 27 cases with no transition metal, which passed, and by 20 (24%) in 14 with one, which missed. Its 16 rates of abstraction are off threefold on average, which passed. Its 12 other rates are off twentyfold, and their changes between like cases by 106%, which missed. The worst are its only two of transition metals: Ti(NMe2)4 with NH3 is ten million times too slow, for no known reason, and Fe(CO)4 with H2, which changes spin, 20,000 times too fast. Its 20 activation energies are off by 7 kJ/mol (42%), which missed. In that order CCSD(T), which lacks that Ti case, is off by 6%, 16%, elevenfold, eightfold and 21%. Four more cases have no calculated rate. Nearly all the rates are of silanes and germanes, and none is of Mo, W, Ru, Rh or Ir, nor of an exchange between centres, a silylation, an addition to an oxo or a transfer of O.", "In 47 random cases with a rate, most of them small, a separate search from other random starts gave one over ten times higher in 1 (2%), by 300,000 times, and over ten times lower in 2.", "DFT refines only the potential's lowest saddle for a stage, unless that fails. "], "molecules": {"Rh(CH2CHCH2)3": {"spin": "singlet", "reacting_bonds": ["Rh–C 2.13 Å, order 0.49; summed over that group's 3 donor atoms, 1.77"], "charges_e": ["Rh +0.39"], "dipole_D": 0.42, "symmetry_number": 1}, "Al(C2H5)3": {"spin": "singlet", "reacting_bonds": ["Al–C 1.96 Å, order 1.03"], "charges_e": ["Al +0.57"], "dipole_D": 0.0, "symmetry_number": 3}, "Rh(CH2CHCH2)2(C2H5)": {"spin": "singlet", "reacting_bonds": ["Rh–C 2.03 Å, order 0.96"], "charges_e": ["Rh +0.37"], "dipole_D": 0.19, "symmetry_number": 1}, "Al(CH2CHCH2)(C2H5)2": {"spin": "singlet", "reacting_bonds": ["Al–C 2.00 Å, order 0.89; summed over that group's 3 donor atoms, 1.52"], "charges_e": ["Al +0.48"], "dipole_D": 0.6, "symmetry_number": 1}}, "reaction_enthalpy_at_298_K_kJ_mol": {"ωB97M-V": 43.9, "PW6B95-D3(BJ)": 34.9, "PBE0-D3(BJ)": 37.8, "r²SCAN-D4": 31.6, "range": "12.3 kJ/mol, 33% of their mean size", "signs": "agree"}, "of_which_zero_point_kJ_mol": -0.7, "reaction_entropy_at_298_K_J_mol_K": 3.0, "ωB97M-V_reaction_free_energy_at_1_bar_kJ_mol": {"100 °C": 42.4, "200 °C": 41.4, "300 °C": 40.4, "400 °C": 39.3}, "paths": [{"whole_spin": "singlet", "tries": 372, "path": "The lowest found, which DFT didn't confirm whole, so it has no rate. A lower one may exist.", "stages": [{"saddle_between": "the reactants' complex and an intermediate with both the old and the new bonds, by descents on the potential, whose saddle is like this one", "imaginary_mode_cm-1": "469i", "enthalpy_over_the_free_reactants_at_298_K_kJ_mol": {"ωB97M-V": 19.6, "PW6B95-D3(BJ)": 10.8, "PBE0-D3(BJ)": 9.6, "r²SCAN-D4": 6.5, "range": "13.1 kJ/mol, 113% of their mean size", "signs": "agree"}, "of_which_zero_point_kJ_mol": 2.0, "entropy_at_298_K_J_mol_K": -207.3, "parting": ["Rh–C 2.31 Å, order 0.50; summed over that group's 3 donor atoms, 0.64", "Al–C 2.08 Å, order 0.67"], "forming": ["Rh–C 2.31 Å, order 0.47", "Al–C 2.10 Å, order 0.72; summed over that group's 3 donor atoms, 0.84"], "charge_on_the_first_reactants_atoms_e": 0.17, "structure_Å": "Rh 0.00 0.00 0.00; C -0.54 -1.97 0.68; H 0.13 -2.51 1.36; H -1.58 -1.92 1.01; C -0.24 -2.01 -0.71; H 0.70 -2.46 -1.05; C -0.95 -1.18 -1.60; H -2.02 -1.01 -1.46; H -0.58 -1.06 -2.62; C 2.09 -0.43 0.04; H 2.20 -1.42 0.48; H 2.69 -0.25 -0.85; C 1.82 0.67 0.91; H 2.12 1.68 0.62; C 0.90 0.51 1.96; H 0.56 1.40 2.50; H 0.84 -0.43 2.51; C -2.34 3.02 -0.29; H -2.55 4.01 0.13; H -3.12 2.67 -0.99; C -1.95 2.06 0.69; H -1.42 2.47 1.56; C -2.11 0.68 0.67; H -2.05 0.18 1.65; H -2.84 0.26 -0.03; Al -0.74 3.61 -1.52; C 0.18 1.75 -1.49; H -0.77 1.36 -1.85; H 0.29 2.06 -0.45; C 1.39 1.68 -2.41; H 1.31 2.37 -3.27; H 1.55 0.67 -2.82; H 2.31 1.96 -1.87; C 0.37 4.96 -0.58; H -0.08 5.96 -0.71; H 1.35 5.01 -1.10; C 0.59 4.69 0.91; H -0.36 4.72 1.48; H 1.27 5.41 1.40; H 1.02 3.69 1.09; C -1.41 4.00 -3.33; H -0.61 4.45 -3.94; H -2.19 4.78 -3.26; C -1.98 2.77 -4.06; H -2.77 2.28 -3.48; H -2.41 3.00 -5.05; H -1.20 2.00 -4.23"}, {"no_saddle_in_DFT": "The potential has one between an intermediate with both the old and the new bonds and the products' complex. DFT converged no saddle from it.", "electronic_energy_of_the_potentials_saddle_over_the_free_reactants_kJ_mol": {"ωB97M-V": 29.9, "PW6B95-D3(BJ)": 20.0, "PBE0-D3(BJ)": 29.7, "r²SCAN-D4": 33.2, "range": "13.2 kJ/mol, 47% of their mean size", "signs": "agree"}}], "lowest_complexes_found": [{"what": "the reactants' complex", "enthalpy_over_the_free_reactants_at_298_K_kJ_mol": {"ωB97M-V": -36.7, "PW6B95-D3(BJ)": -43.9, "PBE0-D3(BJ)": -29.8, "r²SCAN-D4": -23.5, "range": "20.4 kJ/mol, 61% of their mean size", "signs": "agree"}, "entropy_at_298_K_J_mol_K": -209.6, "parting": ["Rh–C 2.14 Å, order 0.47; summed over that group's 3 donor atoms, 1.80", "Al–C 2.00 Å, order 1.10"], "forming": ["Rh–C 3.98 Å, order 0.00", "Al–C 2.82 Å, order 0.12"], "charge_on_the_first_reactants_atoms_e": 0.31}, {"what": "an intermediate with both the old and the new bonds", "enthalpy_over_the_free_reactants_at_298_K_kJ_mol": {"ωB97M-V": -6.6, "PW6B95-D3(BJ)": -16.3, "PBE0-D3(BJ)": -9.3, "r²SCAN-D4": -7.1, "range": "9.7 kJ/mol, 99% of their mean size", "signs": "agree"}, "entropy_at_298_K_J_mol_K": -221.0, "parting": ["Rh–C 2.13 Å, order 0.52; summed over that group's 3 donor atoms, 1.58", "Al–C 2.17 Å, order 0.50"], "forming": ["Rh–C 2.25 Å, order 0.54", "Al–C 2.22 Å, order 0.47"], "other_bonds_between_the_two": ["Rh–Al 2.49 Å, order 0.33", "H–Al 2.17 Å, order 0.12"], "charge_on_the_first_reactants_atoms_e": 0.15}]}], "doubts": ["Some of these results are doubtful; see the notes after them."], "notes_on_the_results": {"doubts": ["On the potential the singlet saddle's descent towards the reactants stops in a strained form, about 36 kJ/mol over them. The way between the two wasn't sought, so the barrier may be higher."]}, "run_times": ["search over shapes, conformers and spins, with the learned potential OrbMol-v2 (25 atoms): 241 s on 16 vCPUs (AMD EPYC).", "ωB97X-D3(BJ) relaxations and vibrations, and single points in four functionals, in PySCF, 4 runs (22 to 25 atoms): 856 to 2,822 s each on 8 vCPUs (AMD EPYC).", "search over shapes, conformers and spins, with the learned potential OrbMol-v2, 3 runs (22 to 24 atoms): 91 to 106 s each on 4 vCPUs (AMD EPYC, Intel Xeon).", "search for a reaction's path, with the learned potential OrbMol-v2 (47 atoms): 3,969 s on 16 vCPUs (AMD EPYC).", "ωB97X-D3(BJ) saddle search and vibrations, and single points in four functionals, in PySCF, 2 runs (47 atoms): 10,117 to 10,559 s each on 32 vCPUs (AMD EPYC).", "ωB97X-D3(BJ) relaxation of a complex, its vibrations, and single points in four functionals, in PySCF, 2 runs (47 atoms): 10,728 to 13,810 s each on 32 vCPUs (AMD EPYC, Intel Xeon).", "search for a reaction's path, with the learned potential OrbMol-v2 (47 atoms): 9,969 s on 32 vCPUs (AMD EPYC)."]}